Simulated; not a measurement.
{"formula": "Hf3NiAl2C", "space_group": "Fd-3m", "property": "orbital make-up of the electronic states", "method": {"name": "r²SCAN, with Löwdin's projections of the states", "program": "our DFT code", "known_error": "In our tests on 61 crystals, our DFT code and VASP agreed within 0.05 eV on a centre and 1 point on a share nine times in ten, but another choice of orbitals often changes a share by 10 to 60% of itself, and typically moves a centre by 0.1 eV, or by 0.3 for an early metal's d and 0.7 for a metal's p."}, "notes": ["Our DFT code projects the states on free atoms' orbitals, made orthogonal by Löwdin's method, and our own script averages over energy, so counts and shares are approximate.", "A shell's centre is the mean energy of the middle 80% of its filled states, over all its element's atoms, and its marks are the means around their 10% and 90% points. Its count includes its share of the bonds, so a formally empty shell has one too.", "Energies are from the Fermi level, and states are counted down to −12 eV, or −17 for Hf 5d, Al 3p and C 2p. A shell may have gaps between its marks, so its centre is a mean and needn't be a level. Weight in a distant band can pull a mark far out, and the centre too.", "Densities of states are of both spins, and are converged to about 5%, except beside narrow peaks and in dips. Those at the Fermi level are averaged over about 0.1 eV, so beside a steep edge they take in its tail.", "The rest of the states lies in shells that aren't named, such as most elements' outer s, or in no orbital, as between the atoms. Most metals' empty p shells aren't projected on, so their neighbours' counts and shares take in part of that weight.", "These states are calculated without spin–orbit coupling, which would split Hf 5d."], "structure": {"origin_choice": 2, "cell": {"a": 11.967}, "sites": [["Hf", "48f", 0.4316, 0.125, 0.125], ["Ni", "16c", 0, 0, 0], ["Al", "32e", 0.2043, 0.2043, 0.2043], ["C", "16d", 0.5, 0.5, 0.5]], "relaxed_in": "r²SCAN", "starting_structure": "a guess, made by putting other elements into another crystal's structure, and relaxing or resizing it with learned potentials"}, "values": {"filled_shells": {"Hf 5d": {"electrons_per_atom": 3.0, "centre_eV": -2.44, "lower_mark_eV": -6.6, "upper_mark_eV": -0.3}, "Ni 3d": {"electrons_per_atom": 8.8, "centre_eV": -2.12, "lower_mark_eV": -3.1, "upper_mark_eV": -1.2}, "Al 3p": {"electrons_per_atom": 2.5, "centre_eV": -3.07, "lower_mark_eV": null, "upper_mark_eV": -0.7}, "C 2p": {"electrons_per_atom": 3.3, "centre_eV": -3.46, "lower_mark_eV": -5.3, "upper_mark_eV": -2.0}}, "states_at_the_fermi_level_per_eV_per_atom": 0.5, "mean_states_per_eV_per_atom_in_ranges_from_the_fermi_level": {"−1.5 to 0 eV": 0.67, "−0.3 to 0 eV": 0.63, "0 to 0.3 eV": 0.31, "0 to 1.5 eV": 0.43}, "shares_at_the_fermi_level_percent": {"Hf 5d": 64, "Al 3p": 16, "Ni 3d": 8, "C 2p": 3, "the rest": 10}, "states_at_the_fermi_level_per_eV_per_atom_of_its_element": {"Hf 5d": 0.74, "Ni 3d": 0.28, "Al 3p": 0.28, "C 2p": 0.092}}, "ground_state": {"method": "r²SCAN", "program": "our DFT code", "energy_above_hull_meV_per_atom": 0, "magnetic_order": "none"}, "notes_on_the_results": {"notes": ["Part of Al 3p lies far down, among the s bands, which pull its lower mark down to −6.9 eV, so that isn't given as a value.", "Within 1.5 eV of the Fermi level the density of states, per eV and atom and averaged over about 0.1 eV, is highest (1.02) at −1.35 eV. Within 1.5 eV of the Fermi level it is lowest (0.24) at +0.45 eV."]}, "run_times": {"this_property": ["Our DFT code, r²SCAN single point with density of states (28 atoms, 5×5×5 k-mesh, 10×10×10 k-mesh for the density of states): 85 s on 16 vCPUs (Intel Xeon)."]}}